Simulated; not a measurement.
{"material": "P-3m1 ZrS₂(0001) on P2₁/c Ag₂SiS₃(10-1)", "family": "junctions of semiconductors and insulators", "design": {"substrate": "Ag2SiS3", "film": "ZrS2", "fit": 1}, "method": "One abrupt interface between two stoichiometric slabs in vacuum, at 0 K, with the film strained to the substrate. Indices are on the axes of each space group's standard setting. Each crystal was relaxed beforehand in r²SCAN+rVV10 in VASP. The learned potential PET-MAD ranked its faces and endings, and with D3 chose the arrangement, and but for magnetic metals and some other magnets set the film's thinning and inner displacements and each slab's far face, which DFT holds as they are. r²SCAN+rVV10 in our DFT code (PAW, 480 eV, dipole correction) relaxed up to 6 Å on each side of the interface, and the same atoms of each slab alone, for up to three pairs of endings. The values are those of the pair with the highest work of separation less the cost of its two cuts, which is the potential's less what the bare slabs gain in DFT. Band edges are those of the unstrained bulk crystals in HSE06, plus any spin–orbit shift from r²SCAN in VASP, lined up by the atoms' potentials in each slab's middle, and followed to the interface along any field there.", "check_against_measurements": {"summary": "The valence offsets were compared with published measurements on 103 pairs, whatever face was measured, and the conduction offsets on 40, many of them derived from measured gaps. They were 0.91 and 0.93 eV off (root mean square). Half of the valence offsets were within 0.38 eV, but 19 missed by over 1 eV, and the worst by 3.9 eV. Sorted afterwards, those with a face that is said to be made neutral by a partly filled plane, or with a warning of a field, did no better than predicting no change, and those with a gap of over 6 eV were about 1.2 eV off. The work and the dipole are unchecked. About a fifth of the library was added after this comparison: most of its magnets, ordered alloys and semimetals, every crystal of over 24 atoms, and those with Pr, Nd or a noble gas.", "properties": {"valence offset": {"bar": "missed, with a mean error in a change of 0.92 eV, against a bar of 0.35 and 1.76 for predicting no change", "least_change_taken_as_resolved": "0.95 eV"}, "conduction offset": {"bar": "missed, with a mean error in a change of 0.70 eV, against a bar of 0.35 and 1.42 for predicting no change", "least_change_taken_as_resolved": "0.95 eV"}}}, "warnings": ["Nothing tests how far the two crystals would react in time, or whether this interface could be grown. Other faces, endings or oxygen contents can give very different values."], "caution": "Some of these results are doubtful; see the notes after them.", "substrate": {"formula": "Ag2SiS3", "space_group": "P2_1/c", "lattice_lengths_A": [6.587, 6.612, 13.043], "face": "(10-1)", "cells_in_the_ending": 1, "outer_planes_before_relaxing": "Ag, S₂ at 0.7 Å, SiS at 1.4 Å, Ag₂ at 2.5 Å (the cut goes through a plane of S₃, and leaves it partly filled, with S₂)", "on_the_relaxed_bare_face": "each element's outermost atom lies at a depth of 0.0 Å for S, 0.1 Å for Ag and 0.8 Å for Si", "hse06_gap_eV": 2.51, "r2scan_rvv10_gap_without_spin_orbit_coupling_eV": 1.82, "spin_orbit_coupling_included": true, "bare_ionisation_energy_eV": 6.55, "bare_electron_affinity_eV": 4.04}, "film": {"formula": "ZrS2", "space_group": "P-3m1", "lattice_lengths_A": [3.678, 3.678, 5.856], "face": "(0001)", "cells_in_the_ending": 1, "outer_planes_before_relaxing": "S, Zr at 1.4 Å, S at 2.9 Å", "on_the_relaxed_bare_face": "each element's outermost atom lies at a depth of 0.0 Å for S and 1.4 Å for Zr", "note": "The lattice lengths are the unstrained crystal's, and the bare levels the strained film's.", "hse06_gap_eV": 1.67, "r2scan_rvv10_gap_without_spin_orbit_coupling_eV": 1.17, "spin_orbit_coupling_included": true, "bare_ionisation_energy_eV": 6.98, "bare_electron_affinity_eV": 5.31}, "fit": "6 cells of ZrS₂(0001) on 1 of Ag₂SiS₃(10-1), with [1-100] along [010], in 76.3 Å² and 144 atoms; the film is strained by +4.6% and +3.8% in the plane and −2.3% along its normal", "values": {"valence_offset_eV": -0.71, "conduction_offset_eV": -1.55, "work_of_separation_J_per_m2": 0.22, "shortest_distance_across_A": 2.58, "interface_dipole_eV": -0.28, "alignment": "staggered (type II), with the lower conduction edge in ZrS₂ and the higher valence edge in Ag₂SiS₃"}, "standard_errors": {}, "definitions": {"valence_offset_eV": "The film's valence edge less the substrate's.", "conduction_offset_eV": "The film's conduction edge less the substrate's.", "work_of_separation_J_per_m2": "The energy to part the interface into two relaxed slabs, with the film still strained.", "shortest_distance_across_A": "The shortest distance between an atom of the substrate and one of the film.", "interface_dipole_eV": "How far joining raises the film's levels against the substrate's, from where a common vacuum level puts them."}, "search": ["the learned potential PET-MAD, with D3's dispersion, relaxed 32 placings, and has a work of separation of 0.25 J/m² for this one", "Ag₂SiS₃ ends, before relaxing and in one cell of its face, in Ag, S₂ at 0.7 Å, SiS at 1.4 Å, Ag₂ at 2.5 Å (the cut goes through a plane of S₃, and leaves it partly filled, with S₂)", "ZrS₂ ends, before relaxing and in one cell of its face, in S, Zr at 1.4 Å, S at 2.9 Å"], "other_endings": [], "bonding": "shortest distance across 2.58 Å (S–Ag, the film's atom first); contacts within 1.17 times their covalent radii and 0.7 Å of both atoms' shortest: S–Ag 1.3 per nm² at 2.58 Å", "structure": {"cell_A": [[6.612, 0.0, 0.0], [0.0, 11.539, 0.0], [0.0, 0.0, 56.0]], "symbols": "Ag S S S Si Ag Ag Ag Si S S S S S S Si Ag Ag Ag Ag Si S S S S S S Si Ag Ag Ag Ag Si S S S S S S Si Ag Ag Ag Ag Si S S S S S S Si Ag Ag Ag Ag Si S S S S S S Si Ag Ag Ag Si S S S Ag S Zr S S Zr S S Zr S S Zr S S Zr S S Zr S S Zr S S Zr S S Zr S S Zr S S Zr S S Zr S S Zr S S Zr S S Zr S S Zr S S Zr S S Zr S S Zr S S Zr S S Zr S S Zr S S Zr S S Zr S", "substrate_atoms": 72, "positions_from_the_learned_potential_A": [[2.66, 9.86, 6.71], [4.88, 8.89, 6.63], [4.2, 0.82, 6.59], [0.83, 11.3, 7.27], [5.29, 10.81, 7.38], [3.35, 1.84, 8.65], [3.8, 8.37, 8.95], [0.91, 3.63, 9.73], [0.85, 11.02, 9.41], [5.34, 10.75, 9.61], [5.0, 3.42, 9.79], [5.48, 6.8, 9.97], [1.85, 9.32, 10.17], [1.56, 1.22, 10.39], [2.25, 5.5, 10.61], [4.41, 5.21, 10.73], [3.84, 0.48, 11.15], [0.19, 8.0, 11.74], [6.21, 2.49, 11.94], [2.57, 9.78, 12.58], [2.28, 5.27, 12.8], [4.44, 4.98, 12.92], [4.98, 9.27, 13.14], [4.6, 1.23, 13.36], [1.29, 3.56, 13.49], [1.68, 7.07, 13.71], [1.13, 11.35, 13.92], [5.59, 11.06, 14.04], [5.88, 6.56, 14.26], [3.08, 2.45, 15.02], [3.53, 8.25, 15.11], [0.73, 4.15, 15.87], [1.03, 11.18, 16.09], [5.48, 10.89, 16.21], [4.94, 3.64, 16.43], [5.32, 7.14, 16.65], [2.01, 9.47, 16.78], [1.63, 1.44, 17.0], [2.18, 5.72, 17.21], [4.33, 5.43, 17.33], [4.04, 0.93, 17.55], [0.22, 8.36, 18.31], [6.39, 2.62, 18.4], [2.57, 10.05, 19.16], [2.28, 5.55, 19.38], [4.44, 5.26, 19.5], [4.98, 9.55, 19.72], [4.6, 1.51, 19.94], [1.29, 3.84, 20.07], [1.68, 7.34, 20.29], [1.13, 0.09, 20.5], [5.59, 11.34, 20.63], [5.88, 6.84, 20.84], [2.92, 2.61, 21.51], [3.49, 8.6, 21.71], [0.56, 4.61, 22.29], [1.11, 11.37, 22.7], [5.54, 11.12, 22.81], [4.88, 3.86, 23.01], [5.19, 7.29, 23.24], [2.11, 9.75, 23.45], [1.71, 1.62, 23.64], [2.08, 5.9, 23.76], [4.19, 5.6, 24.02], [4.23, 1.46, 23.72], [0.38, 8.21, 24.61], [0.06, 3.22, 24.74], [2.02, 5.85, 25.99], [4.16, 5.37, 26.15], [0.85, 4.32, 26.75], [1.61, 7.77, 26.71], [5.97, 6.75, 27.22], [1.02, 11.5, 49.41], [6.54, 9.57, 48.04], [2.13, 9.58, 46.68], [1.03, 11.5, 43.74], [6.55, 9.58, 42.37], [2.14, 9.57, 40.99], [1.03, 11.5, 38.02], [6.55, 9.58, 36.64], [2.14, 9.57, 35.27], [1.05, 11.51, 32.3], [6.58, 9.61, 30.94], [2.17, 9.58, 29.59], [1.02, 3.8, 49.41], [6.54, 1.88, 48.04], [2.13, 1.88, 46.68], [1.03, 3.81, 43.74], [6.55, 1.88, 42.37], [2.14, 1.88, 40.99], [1.03, 3.81, 38.02], [6.55, 1.88, 36.64], [2.14, 1.88, 35.27], [1.05, 3.8, 32.34], [6.57, 1.89, 30.94], [2.17, 1.91, 29.58], [4.33, 1.88, 49.41], [3.23, 11.49, 48.04], [5.44, 11.5, 46.68], [4.34, 1.88, 43.74], [3.24, 11.5, 42.37], [5.45, 11.5, 40.99], [4.34, 1.88, 38.02], [3.24, 11.5, 36.64], [5.45, 11.5, 35.27], [4.37, 1.88, 32.32], [3.27, 11.51, 30.94], [5.47, 11.51, 29.56], [1.02, 7.65, 49.41], [6.54, 5.72, 48.04], [2.13, 5.73, 46.68], [1.03, 7.65, 43.74], [6.55, 5.73, 42.37], [2.14, 5.73, 40.99], [1.03, 7.65, 38.02], [6.55, 5.73, 36.64], [2.14, 5.73, 35.27], [1.03, 7.68, 32.32], [6.57, 5.71, 30.99], [2.17, 5.73, 29.63], [4.33, 5.73, 49.41], [3.23, 3.8, 48.04], [5.44, 3.81, 46.68], [4.34, 5.73, 43.74], [3.24, 3.81, 42.37], [5.45, 3.8, 40.99], [4.34, 5.73, 38.02], [3.24, 3.81, 36.64], [5.45, 3.8, 35.27], [4.37, 5.75, 32.34], [3.26, 3.81, 30.99], [5.46, 3.82, 29.6], [4.33, 9.57, 49.41], [3.23, 7.64, 48.04], [5.44, 7.65, 46.68], [4.34, 9.58, 43.74], [3.24, 7.65, 42.37], [5.45, 7.65, 40.99], [4.34, 9.58, 38.02], [3.24, 7.65, 36.64], [5.45, 7.65, 35.27], [4.38, 9.59, 32.3], [3.23, 7.66, 30.99], [5.45, 7.64, 29.57]], "relaxed_positions_A": [[2.66, 9.86, 6.71], [4.88, 8.89, 6.63], [4.2, 0.82, 6.59], [0.83, 11.3, 7.27], [5.29, 10.81, 7.38], [3.35, 1.84, 8.65], [3.8, 8.37, 8.95], [0.91, 3.63, 9.73], [0.85, 11.02, 9.41], [5.34, 10.75, 9.61], [5.0, 3.42, 9.79], [5.48, 6.8, 9.97], [1.85, 9.32, 10.17], [1.56, 1.22, 10.39], [2.25, 5.5, 10.61], [4.41, 5.21, 10.73], [3.84, 0.48, 11.15], [0.19, 8.0, 11.74], [6.21, 2.49, 11.94], [2.57, 9.78, 12.58], [2.28, 5.27, 12.8], [4.44, 4.98, 12.92], [4.98, 9.27, 13.14], [4.6, 1.23, 13.36], [1.29, 3.56, 13.49], [1.68, 7.07, 13.71], [1.13, 11.35, 13.92], [5.59, 11.06, 14.04], [5.88, 6.56, 14.26], [3.08, 2.45, 15.02], [3.53, 8.25, 15.11], [0.73, 4.15, 15.87], [1.03, 11.18, 16.09], [5.48, 10.89, 16.21], [4.94, 3.64, 16.43], [5.32, 7.14, 16.65], [2.01, 9.47, 16.78], [1.63, 1.44, 17.0], [2.18, 5.72, 17.21], [4.33, 5.43, 17.33], [4.04, 0.93, 17.55], [0.22, 8.36, 18.31], [6.39, 2.62, 18.4], [2.57, 10.05, 19.16], [2.28, 5.55, 19.38], [4.44, 5.26, 19.5], [4.98, 9.55, 19.72], [4.6, 1.51, 19.94], [1.29, 3.84, 20.07], [1.68, 7.34, 20.29], [1.13, 0.09, 20.5], [5.59, 11.34, 20.63], [5.88, 6.84, 20.84], [2.92, 2.62, 21.5], [3.49, 8.6, 21.7], [0.58, 4.57, 22.3], [1.12, 11.39, 22.7], [5.55, 11.11, 22.82], [4.88, 3.86, 23.02], [5.19, 7.32, 23.25], [2.14, 9.78, 23.46], [1.72, 1.64, 23.64], [2.08, 5.9, 23.77], [4.2, 5.62, 24.01], [4.24, 1.46, 23.72], [0.41, 8.26, 24.56], [0.03, 3.2, 24.74], [2.02, 5.83, 25.99], [4.17, 5.38, 26.15], [0.87, 4.29, 26.76], [1.62, 7.75, 26.71], [5.96, 6.78, 27.19], [1.03, 11.5, 49.46], [6.54, 9.57, 48.09], [2.14, 9.58, 46.72], [1.04, 11.5, 43.78], [6.55, 9.58, 42.41], [2.14, 9.58, 41.04], [1.04, 11.5, 38.06], [6.55, 9.58, 36.69], [2.14, 9.58, 35.32], [1.05, 11.51, 32.31], [6.58, 9.61, 30.94], [2.16, 9.58, 29.59], [1.03, 3.81, 49.46], [6.54, 1.88, 48.09], [2.14, 1.89, 46.72], [1.04, 3.81, 43.78], [6.55, 1.89, 42.41], [2.14, 1.89, 41.04], [1.04, 3.81, 38.06], [6.55, 1.89, 36.69], [2.14, 1.89, 35.32], [1.04, 3.79, 32.34], [6.56, 1.89, 30.93], [2.16, 1.9, 29.58], [4.33, 1.89, 49.46], [3.23, 11.5, 48.09], [5.44, 11.5, 46.72], [4.34, 1.89, 43.78], [3.24, 11.5, 42.41], [5.45, 11.5, 41.04], [4.34, 1.89, 38.06], [3.24, 11.5, 36.69], [5.45, 11.5, 35.32], [4.36, 1.87, 32.33], [3.26, 11.51, 30.94], [5.47, 11.51, 29.56], [1.03, 7.66, 49.46], [6.54, 5.73, 48.09], [2.14, 5.74, 46.72], [1.04, 7.66, 43.78], [6.55, 5.73, 42.41], [2.14, 5.73, 41.04], [1.04, 7.66, 38.06], [6.55, 5.73, 36.69], [2.14, 5.73, 35.32], [1.03, 7.67, 32.32], [6.57, 5.71, 30.99], [2.16, 5.73, 29.63], [4.33, 5.73, 49.46], [3.23, 3.8, 48.09], [5.44, 3.81, 46.72], [4.34, 5.73, 43.78], [3.24, 3.81, 42.41], [5.45, 3.81, 41.04], [4.34, 5.73, 38.06], [3.24, 3.81, 36.69], [5.45, 3.81, 35.32], [4.36, 5.74, 32.34], [3.26, 3.81, 30.97], [5.45, 3.82, 29.6], [4.33, 9.58, 49.46], [3.23, 7.65, 48.09], [5.44, 7.66, 46.72], [4.34, 9.58, 43.78], [3.24, 7.66, 42.41], [5.45, 7.66, 41.04], [4.34, 9.58, 38.06], [3.24, 7.66, 36.69], [5.45, 7.66, 35.32], [4.37, 9.59, 32.31], [3.24, 7.66, 30.97], [5.45, 7.64, 29.57]], "largest_force_eV_per_A": 0.025}, "notes_on_the_results": {"warnings": ["Ag₂SiS₃'s bare levels, and so the dipole, are those of its partly filled plane, and may be far from a real surface's. So may the line-up, where the crystals hardly bond.", "In the slab of ZrS₂, the elements' potentials have shifted from the bulk's by amounts that differ by 0.39 eV, and their mean places its edges."]}, "run_times": ["structure search with the learned potential PET-MAD and D3 (144 atoms): 337 s on 16 vCPUs (AMD EPYC).", "r²SCAN+rVV10 potentials and edges of a bulk crystal in our DFT code, 2 runs (3 to 24 atoms): 11 to 13 s each on 16 vCPUs (AMD EPYC, Intel Xeon).", "HSE06 band edges of a bulk crystal in our DFT code (24 atoms): 30 s on 60 vCPUs (AMD EPYC).", "HSE06 band edges of a bulk crystal in our DFT code (3 atoms): 8 s on 16 vCPUs (AMD EPYC).", "r²SCAN+rVV10 relaxation of a slab in our DFT code, 3 runs (72 to 144 atoms): 20 to 359 s each on 16 vCPUs (AMD EPYC, Intel Xeon).", "r²SCAN+rVV10 single point of a slab in our DFT code, 3 runs (72 to 144 atoms): 14 to 318 s each on 16 vCPUs (AMD EPYC, Intel Xeon)."]}